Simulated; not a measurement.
{"series": "Ordered monolayers: R = undecyl; bare Ru(0001); 5.29 molecules per nm²", "what_changes": "the head", "about": "These values are gathered from the members' own records, and the series may have further members that aren't given here. A pair of members is compared in the methods that have both. The methods disagree on it if two put it in opposite orders, each by more than any stated margin, and it's otherwise too close to tell if one is within that margin. Signs are counted likewise. A percentage is null where the mean size is within the margin. Agreement between methods doesn't show that they're right.", "quantities": [{"quantity": "the energy of the equation, per molecule, in eV", "methods_and_checks": ["Plane-wave PAW DFT in VASP 6.6.1, at 0 K with no vibrations. rev-vdW-DF2 relaxed the structures, and r²SCAN+rVV10, optB88-vdW and BEEF-vdW are single points on those. These calculations missed our marks against measured monolayers, as their changes of work function are off by 69 to 87%, mostly too negative, and their energies are unchecked. A second, harder search of 55 random layers found a packing over 0.1 eV lower for 3 of them, by up to 0.3 eV (16%). It moved their changes of work function, which depend strongly on the packing, by about 0.14 eV (12%) on average, and by up to 1.6 eV."], "members": [{"member": "R–COOH → RCOO* + ½ H₂", "rev-vdW-DF2": -2.12, "r²SCAN+rVV10": -2.26, "optB88-vdW": -2.57, "BEEF-vdW": -1.7}, {"member": "R–SH → RS* + ½ H₂", "rev-vdW-DF2": -2.98, "r²SCAN+rVV10": -3.12, "optB88-vdW": -3.21, "BEEF-vdW": -2.53}], "agreement": {"margin": 0.1, "all methods": {"on_each_member's_sign": {"agree": 2, "disagree": 0}, "on_each_pair's_order": {"agree": 1, "disagree": 0}}, "r²SCAN+rVV10 against rev-vdW-DF2": {"on_each_member's_sign": {"agree": 2, "disagree": 0}, "on_each_pair's_order": {"agree": 1, "disagree": 0}, "mean_difference": -0.14, "mean_absolute_difference_as_percent_of_the_mean_size": 5.5, "mean_absolute_difference_in_changes_between_members_as_percent_of_their_mean_size": 0.0}, "optB88-vdW against rev-vdW-DF2": {"on_each_member's_sign": {"agree": 2, "disagree": 0}, "on_each_pair's_order": {"agree": 1, "disagree": 0}, "mean_difference": -0.34, "mean_absolute_difference_as_percent_of_the_mean_size": 13.3, "mean_absolute_difference_in_changes_between_members_as_percent_of_their_mean_size": 25.6}, "BEEF-vdW against rev-vdW-DF2": {"on_each_member's_sign": {"agree": 2, "disagree": 0}, "on_each_pair's_order": {"agree": 1, "disagree": 0}, "mean_difference": 0.435, "mean_absolute_difference_as_percent_of_the_mean_size": 17.1, "mean_absolute_difference_in_changes_between_members_as_percent_of_their_mean_size": 3.5}}}, {"quantity": "the change of work function, in eV", "methods_and_checks": ["Plane-wave PAW DFT in VASP 6.6.1, at 0 K with no vibrations. rev-vdW-DF2 relaxed the structures, and r²SCAN+rVV10, optB88-vdW and BEEF-vdW are single points on those. These calculations missed our marks against measured monolayers, as their changes of work function are off by 69 to 87%, mostly too negative, and their energies are unchecked. A second, harder search of 55 random layers found a packing over 0.1 eV lower for 3 of them, by up to 0.3 eV (16%). It moved their changes of work function, which depend strongly on the packing, by about 0.14 eV (12%) on average, and by up to 1.6 eV."], "members": [{"member": "R–COOH → RCOO* + ½ H₂", "rev-vdW-DF2": -1.82, "r²SCAN+rVV10": -1.82, "optB88-vdW": -1.76, "BEEF-vdW": -1.6}, {"member": "R–SH → RS* + ½ H₂", "rev-vdW-DF2": -2.48, "r²SCAN+rVV10": -2.47, "optB88-vdW": -2.42, "BEEF-vdW": -2.27}], "agreement": {"margin": 0.3, "all methods": {"on_each_member's_sign": {"agree": 2, "disagree": 0}, "on_each_pair's_order": {"agree": 1, "disagree": 0}}, "r²SCAN+rVV10 against rev-vdW-DF2": {"on_each_member's_sign": {"agree": 2, "disagree": 0}, "on_each_pair's_order": {"agree": 1, "disagree": 0}, "mean_difference": 0.005, "mean_absolute_difference_as_percent_of_the_mean_size": 0.2, "mean_absolute_difference_in_changes_between_members_as_percent_of_their_mean_size": 1.5}, "optB88-vdW against rev-vdW-DF2": {"on_each_member's_sign": {"agree": 2, "disagree": 0}, "on_each_pair's_order": {"agree": 1, "disagree": 0}, "mean_difference": 0.06, "mean_absolute_difference_as_percent_of_the_mean_size": 2.8, "mean_absolute_difference_in_changes_between_members_as_percent_of_their_mean_size": 0.0}, "BEEF-vdW against rev-vdW-DF2": {"on_each_member's_sign": {"agree": 2, "disagree": 0}, "on_each_pair's_order": {"agree": 1, "disagree": 0}, "mean_difference": 0.215, "mean_absolute_difference_as_percent_of_the_mean_size": 10.0, "mean_absolute_difference_in_changes_between_members_as_percent_of_their_mean_size": 1.5}}}]}